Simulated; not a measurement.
{"series": "Adsorption of the hydrides of C, N, O and F on bare β-Si₃N₄(0001)", "what_changes": "the element", "about": "These values are gathered from the members' own records, and the series may have further members that aren't given here. A pair of members is compared in the methods that have both. The methods disagree on it if two put it in opposite orders, each by more than any stated margin, and it's otherwise too close to tell if one is within that margin. Signs are counted likewise. A percentage is null where the mean size is within the margin. Agreement between methods doesn't show that they're right.", "quantities": [{"quantity": "adsorption energy, in eV", "methods_and_checks": ["Plane-wave PAW DFT, with one adsorbate in a periodic slab's cell. A learned potential proposed the poses, r²SCAN+rVV10 relaxed the best, and the other functionals took its lowest structure, which they relaxed again on metals and left as it was elsewhere, so another form may be lower in them. Each value is for the lowest structure found in which the adsorbate stays whole, counted from the clean slab and the free adsorbate, and is negative for binding. A member that reacted in every start, or in effect in its lowest structure, is missing. Reactions weren't searched for and no barrier was calculated, so a member with no remark on a lower product may be only metastable too. Members can also differ in their cell, as each one's coverage shows, and unlike surfaces in their slab's thickness and in how fully they're ended."], "members": [{"member": "CH4", "note": "0.7 per nm²; C partly bonded to the surface's Si at 2.33 Å; counted from a metastable form of the clean slab; the search also met a lower product of a reaction, at -1.89 eV in r²SCAN+rVV10; its class is unchecked against measurements", "r²SCAN+rVV10": -0.4, "rev-vdW-DF2": -0.29, "RPBE-D3": -0.25, "HSE06-D3": -0.45, "ωB97M-V": -0.41}, {"member": "NH3", "note": "0.7 per nm²; N bonded to the surface's Si at 1.84 Å, hydrogen-bonded; counted from a metastable form of the clean slab; its class is unchecked against measurements", "r²SCAN+rVV10": -2.92, "rev-vdW-DF2": -2.72, "RPBE-D3": -2.55, "HSE06-D3": -2.97, "ωB97M-V": -2.88}], "agreement": {"margin": 0.05, "all methods": {"on_each_member's_sign": {"agree": 2, "disagree": 0}, "on_each_pair's_order": {"agree": 1, "disagree": 0}}, "rev-vdW-DF2 against r²SCAN+rVV10": {"on_each_member's_sign": {"agree": 2, "disagree": 0}, "on_each_pair's_order": {"agree": 1, "disagree": 0}, "mean_difference": 0.155, "mean_absolute_difference_as_percent_of_the_mean_size": 9.3, "mean_absolute_difference_in_changes_between_members_as_percent_of_their_mean_size": 3.6}, "RPBE-D3 against r²SCAN+rVV10": {"on_each_member's_sign": {"agree": 2, "disagree": 0}, "on_each_pair's_order": {"agree": 1, "disagree": 0}, "mean_difference": 0.26, "mean_absolute_difference_as_percent_of_the_mean_size": 15.7, "mean_absolute_difference_in_changes_between_members_as_percent_of_their_mean_size": 8.7}, "HSE06-D3 against r²SCAN+rVV10": {"on_each_member's_sign": {"agree": 2, "disagree": 0}, "on_each_pair's_order": {"agree": 1, "disagree": 0}, "mean_difference": -0.05, "mean_absolute_difference_as_percent_of_the_mean_size": 3.0, "mean_absolute_difference_in_changes_between_members_as_percent_of_their_mean_size": 0.0}, "ωB97M-V against r²SCAN+rVV10": {"on_each_member's_sign": {"agree": 2, "disagree": 0}, "on_each_pair's_order": {"agree": 1, "disagree": 0}, "mean_difference": 0.015, "mean_absolute_difference_as_percent_of_the_mean_size": 1.5, "mean_absolute_difference_in_changes_between_members_as_percent_of_their_mean_size": 2.0}}}]}